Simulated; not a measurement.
{"property": "nucleation of a metal on a surface: a small cluster, flat against heaped", "metal": "In", "atoms": 3, "substrate": "bare α-Al₂O₃(0001)", "series": ["In clusters on bare α-Al₂O₃(0001), by the number of atoms", "Clusters of 3 atoms on bare α-Al₂O₃(0001), by the metal", "Clusters of 3 In atoms, by the substrate"], "slab": "The slab was cut from the bulk crystal, with 4 Al–O₃–Al layers, of which the lowest is held. Its back is bare and relaxed. Its cell has 140 atoms.", "method": "Plane-wave PAW DFT, with a dipole correction, a 2×2 k-mesh and 0.03 eV of Gaussian smearing, from which the energies are extrapolated to none. r²SCAN+rVV10 (cutoff 570 eV) chose the structures. PBEsol (510 eV) and rev-vdW-DF2 (510 eV) relaxed those again wherever they give a value, with no wider search. All are on r²SCAN+rVV10's lattice. In the DFT code each final energy had a search for lower electronic states with collinear spins, which doesn't try every magnetic order. There is no spin–orbit, zero-point or thermal term, and no vibrations were calculated. The free atom is in each method's lowest state, which needn't be the real atom's.", "search": "The learned potentials PET-MAD-S v1.6.0 and PET-OMat-S v1.0.0 (with D3) and a third one relaxed 390 random, grown and altered starts, and any that split or came within 4.3 Å of its periodic image was dropped. r²SCAN+rVV10 at 450 eV on a 1×1 k-mesh shifted off Γ began to relax 16 of their low structures, and went on with 8, of which 4 had the full settings. A potential also chose some of the relaxations' steps, but every structure here ends on DFT's own forces (at most 0.06 eV/Å, or 0.08 in the other relaxed methods).", "definitions": "A cluster is heaped if an atom sits on top of others, or stands over 1.2 Å above one and clearly further from the slab, so an upright one counts. Any other is called flat, and can be tilted, puckered or even three-dimensional. Either may be a saddle. One under which a bond of the slab has parted counts apart, as reacted. Reactions, alloying and defects weren't searched for. But for their difference, the energies are of the lower of flat and heaped, and a positive binding is a gain.", "known_errors": "This method missed our own marks against measurements. In r²SCAN+rVV10, dimers' binding on metals had a median error of 47% (0.09 eV; always guessing the measured median gives 34%), too strong in 6 of 14, with the right sign in 10 of 11 changes over 0.1 eV. Lone atoms' binding, nearly all on metals, had a median error of 26% (0.53 eV; always guessing the measured median gives 15%), too strong in 21 of 26, with the right sign in 48 of 62 changes over 0.1 eV. Whether the flat cluster of six is the lower gave the observed wetting in 50 of 59 pairs, and wrongly said 'wets' in 9 and 'does not wet' in 0, while guessing that metals alone are wetted gets 50. No nitride, silica or passivated face was among these. A search of twice the effort from another seed, on 25 random pairs of this sort, ended over 0.1 eV lower for 8 of 129 structures and as much higher for 1 (by at most 1.2 eV, or 11% of that one's binding against free atoms). It found 6 forms that the first hadn't, and missed 3. With a denser mesh (and a metal one layer thicker) or a wider sheet, the binding per atom of 12 clusters of four against free atoms moved by at most 0.09 eV (2%). Heaped less flat moved by at most 0.11 eV (10% of its mean size), but for one case whose new search missed the lowest heap, by 2.0 eV.", "note": "Its flat form's atoms differ in height by 1.6 Å, so that form isn't a level layer.", "energies_eV": {"heaped less flat, for the whole cluster (positive if flat is lower)": {"r²SCAN+rVV10": 0.97, "PBEsol": 0.8, "rev-vdW-DF2": 0.82}, "binding per atom, against lone adatoms": {"r²SCAN+rVV10": 0.27, "PBEsol": 0.38, "rev-vdW-DF2": 0.26}, "binding of the last atom, against a lone adatom": {"r²SCAN+rVV10": 0.24, "PBEsol": 0.32, "rev-vdW-DF2": 0.08}, "binding per atom, against free atoms": {"r²SCAN+rVV10": 2.06, "PBEsol": 2.01, "rev-vdW-DF2": 1.85}}, "agreement_on_the_sign": {"heaped less flat, for the whole cluster (positive if flat is lower)": "all 3 methods agree", "binding per atom, against lone adatoms": "all 3 methods agree"}, "changes_of_form": ["Of the heaped structures that r²SCAN+rVV10 followed, 5 became flat. So the one that is given may be barely stable, or a saddle."], "structures_in_r²SCAN+rVV10": {"surface_cell_ang": [[12.58, 0.0], [-6.29, 10.89]], "flat": {"shape": "planar", "raised_atoms": 0, "distances_between_neighbours_ang": [2.92, 2.93, 3.85], "each_atom's_nearest_in_the_slab_ang": ["O 2.25, O 2.39, O 2.40", "Al 2.83", "Al 2.68, O 2.76"], "heights_over_the_clean_slab's_highest_atom_but_H_ang": [1.65, 3.24, 2.53], "largest_move_of_a_slab_atom_but_H_ang": 0.64, "bader_charge_e": 0.39, "atoms'_Hirshfeld_moments_muB": [0.0, 0.6, 0.1], "moment_of_the_cell_muB": 1.0, "highest_filled_and_lowest_empty_level_on_the_mesh_from_the_vacuum_eV": [-4.33, -3.23], "binding_within_the_cluster_lifted_off_and_frozen_eV": 3.13, "binding_of_that_frozen_cluster_to_the_slab_eV": 3.05, "distance_to_its_periodic_image_ang": 9.1, "atoms_from_its_middle_ang": ["In -1.74 0.75 -0.83", "In 0.71 1.03 0.77", "In 1.03 -1.78 0.06"], "nearest_slab_atoms_ang": ["O -2.78 -0.08 -2.64", "O -0.22 0.39 -2.64", "O -1.90 2.33 -2.63", "Al 1.94 -3.27 -1.98", "O 1.68 -1.63 -2.63", "Al 1.10 1.43 -2.00", "Al -1.60 0.91 -3.86", "O -0.97 -2.25 -2.63"]}, "heaped": {"shape": "planar", "raised_atoms": 1, "distances_between_neighbours_ang": [2.91, 2.91, 3.46], "each_atom's_nearest_in_the_slab_ang": ["Al 2.80", "O 2.29, O 2.42, O 2.42", "Al 5.32"], "heights_over_the_clean_slab's_highest_atom_but_H_ang": [3.32, 1.7, 5.13], "largest_move_of_a_slab_atom_but_H_ang": 0.58, "bader_charge_e": 0.43, "atoms'_Hirshfeld_moments_muB": [0.4, 0.2, 0.3], "moment_of_the_cell_muB": 1.0, "highest_filled_and_lowest_empty_level_on_the_mesh_from_the_vacuum_eV": [-3.95, -2.96], "binding_within_the_cluster_lifted_off_and_frozen_eV": 3.16, "binding_of_that_frozen_cluster_to_the_slab_eV": 2.05, "distance_to_its_periodic_image_ang": 10.3, "atoms_from_its_middle_ang": ["In 1.56 0.09 -0.06", "In -0.83 -0.28 -1.68", "In -0.73 0.19 1.74"], "nearest_slab_atoms_ang": ["O -1.88 -1.13 -3.53", "O -0.99 1.27 -3.53", "O 0.68 -0.66 -3.54", "Al 2.02 0.35 -2.81", "Al -0.68 -0.16 -4.75"]}}, "lone_adatom": {"binding_against_the_free_atom_eV": {"r²SCAN+rVV10": 1.79, "PBEsol": 1.63, "rev-vdW-DF2": 1.59}, "in_r²SCAN+rVV10": {"each_atom's_nearest_in_the_slab_ang": ["O 2.40, O 2.55, O 2.74"], "heights_over_the_clean_slab's_highest_atom_but_H_ang": [1.92], "largest_move_of_a_slab_atom_but_H_ang": 0.55, "bader_charge_e": 0.52, "atoms'_Hirshfeld_moments_muB": [0.3], "moment_of_the_cell_muB": 1.0, "highest_filled_and_lowest_empty_level_on_the_mesh_from_the_vacuum_eV": [-3.93, -2.19]}}, "free_atom's_unpaired_electrons": {"r²SCAN+rVV10": 1.0, "PBEsol": 1.0, "rev-vdW-DF2": 1.0, "HSE06+D3(BJ)": 1.0}, "clean_slab_in_r²SCAN+rVV10": {"band_edges_from_the_vacuum_on_a_3x3_mesh_through_Gamma_eV": [-6.64, -1.28]}, "other_runs": "Those of the lone adatom, the clean slab and the other references are in this pair's record of two atoms, and each smaller cluster's in its own.", "run_times": ["relaxations with a learned potential, and not DFT, 4 runs (143 atoms): 1 to 15 s each on one shared H100.", "search for a cluster's structures on the learned potential PET-MAD-S v1.6.0 (143 atoms): 988 s on 8 vCPUs (AMD EPYC).", "search for a cluster's structures on the learned potential PET-OMat-S v1.0.0 (143 atoms): 1,191 s on 8 vCPUs (AMD EPYC).", "r²SCAN+rVV10 points of a first look at a cluster, in the DFT code, 5 runs (143 atoms): 101 to 202 s each on 8 vCPUs (AMD EPYC, Intel Xeon).", "r²SCAN+rVV10 points of a first look at a cluster (first steps chosen on PET-MAD-S v1.6.0, corrected to them), in the DFT code, 6 runs (143 atoms): 140 to 331 s each on 8 vCPUs (AMD EPYC, AMD EPYC 9755, Intel Xeon).", "r²SCAN+rVV10 points of a first look at a cluster (first steps chosen on PET-OMat-S v1.0.0, corrected to them), in the DFT code, 5 runs (143 atoms): 97 to 417 s each on 8 vCPUs (AMD EPYC, Intel Xeon).", "r²SCAN+rVV10 points that relax a cluster (first steps chosen on PET-OMat-S v1.0.0, corrected to them), in the DFT code, 3 runs (143 atoms): 149 to 1,189 s each on 8 vCPUs (AMD EPYC).", "r²SCAN+rVV10 points that relax a cluster, in the DFT code, 4 runs (143 atoms): 52 to 124 s each on 8 vCPUs (AMD EPYC, Intel Xeon).", "r²SCAN+rVV10 points that relax a cluster (first steps chosen on PET-MAD-S v1.6.0, corrected to them), in the DFT code (143 atoms): 1,875 s on 8 vCPUs (AMD EPYC 9755).", "r²SCAN+rVV10 points that relax a cluster, with the search for lower states, in the DFT code, 2 runs (143 atoms): 394 to 468 s each on 16 vCPUs (AMD EPYC).", "r²SCAN+rVV10 points that relax a cluster, with the search for lower states (first steps chosen on PET-OMat-S v1.0.0, corrected to them), in the DFT code (143 atoms): 587 s on 16 vCPUs (Intel Xeon).", "r²SCAN+rVV10 points that relax a cluster, with the search for lower states (first steps chosen on PET-MAD-S v1.6.0, corrected to them), in the DFT code (143 atoms): 884 s on 16 vCPUs (Intel Xeon).", "PBEsol points that relax a cluster, with the search for lower states (first steps chosen on PET-MAD-S v1.6.0, corrected to them), in the DFT code (143 atoms): 402 s on 16 vCPUs (Intel Xeon).", "rev-vdW-DF2 points that relax a cluster, with the search for lower states (first steps chosen on PET-MAD-S v1.6.0, corrected to them), in the DFT code (143 atoms): 423 s on 16 vCPUs (Intel Xeon 6975P-C).", "r²SCAN+rVV10 single points of a cluster lifted off its slab, with the search for lower states, in the DFT code, 2 runs (3 atoms): 117 to 387 s each on 8 vCPUs (AMD EPYC 9755, Intel Xeon).", "PBEsol points that relax a cluster, with the search for lower states, in the DFT code (143 atoms): 330 s on 16 vCPUs (Intel Xeon).", "rev-vdW-DF2 points that relax a cluster, with the search for lower states, in the DFT code (143 atoms): 234 s on 16 vCPUs (AMD EPYC)."]}